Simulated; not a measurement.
{"formula": "TaNi12Si3", "space_group": "P4/mmm", "property": "plasma frequency and Fermi velocity", "method": {"name": "r²SCAN", "program": "The DFT code and BoltzTraP2 26.3.1", "known_error": "In our tests on 28 metals, its plasma frequencies missed the measured ones by 13% in the median and were mostly too high, most of all in the magnets Fe and FeSn, at 1.7 and 2.6 times the measured."}, "notes": ["BoltzTraP2 interpolated the bands from 128 irreducible k-points. The sums over the Fermi surface are at 300 K, without spin–orbit coupling. The plasma frequency is Drude's, unscreened. All electrons are taken to have one mean free path λ, which isn't calculated. Correlations that make electrons heavier are left out."], "structure": {"cell": {"a": 3.522, "c": 13.948}, "sites": [["Ta", "1a", 0, 0, 0], ["Ni", "1c", 0.5, 0.5, 0], ["Ni", "1d", 0.5, 0.5, 0.5], ["Ni", "2h", 0.5, 0.5, 0.2549], ["Ni", "4i", 0, 0.5, 0.1326], ["Ni", "4i", 0, 0.5, 0.3775], ["Si", "1b", 0, 0, 0.5], ["Si", "2g", 0, 0, 0.2583]], "relaxed_in": "r²SCAN", "starting_structure": "a guess, made by putting other elements into a known structure and scaling its cell"}, "values": {"plasma_frequency_eV": 2.19, "rms_fermi_velocity_1e5_m_per_s": 3.07, "resistivity_times_mean_free_path_1e-16_ohm_m2": 32.2, "lowest_plasma_frequency_eV": 1.22, "highest_plasma_frequency_eV": 2.53, "resistivity_times_mean_free_path_along_best_axis_1e-16_ohm_m2": 23.7, "resistivity_times_mean_free_path_along_worst_axis_1e-16_ohm_m2": 112}, "ground_state": {"method": "r²SCAN", "program": "dft", "energy_above_hull_meV_per_atom": 10, "magnetic_order": "none"}, "notes_on_the_results": {"notes": ["The plasma frequency is 2.53 eV in the ab plane and 1.22 along c, with a root mean square of 2.19. On their own k-mesh, these sums have 0.21 states per eV and atom at the Fermi level.", "The resistivity times λ is 23.7 × 10⁻¹⁶ Ω m² in the ab plane and 112 along c, with a harmonic mean of 32.2."]}, "run_times": {"this_property": ["r²SCAN single point with band energies, 3 runs (16 atoms, 256 k-points): from 9 s (bands at 128 k-points) to 22 s (bands at 320 k-points) on 16 vCPUs, summing to 43 s.", "BoltzTraP2, band interpolation and Boltzmann transport, 2 runs (16 atoms, 11 bands): 3 s (63 irreducible k-points) and 3 s (128 irreducible k-points) on 4 vCPUs (Intel Xeon).", "Together these used 12 vCPU-minutes."]}}